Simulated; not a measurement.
{"formula": "Ba7Ag(BO3)6", "space_group": "P-1", "property": "dielectric response", "method": {"name": "PBEsol+U (U = 5 eV on Ag) perturbation theory, at 0 K", "program": "dft", "known_error": "In our tests of PBEsol on magnetic insulators, nearly all with a U, the electronic permittivity was typically 17% above the measured one (17 crystals, whose mean errors ran from 5 to 40%), and the static one typically 15% off, mostly too high, and at worst by about 43% (19, many measured at room temperature), but no tested crystal had a moment on a 4d or 5d metal."}, "notes": ["The remaining notes are on the crystal's structure and ground state.", "r²SCAN can choose the wrong magnetic order, or give one to a crystal that really has none."], "caution": "The crystal's structure or ground state is in some doubt; see the notes after the results.", "values": {"static_permittivity": null, "electronic_permittivity": null, "ionic_permittivity": null, "refractive_index": null, "principal_refractive_indices": null, "birefringence": null, "reflectance_below_the_gap": null, "electronic_polarisability_Å3_per_formula_unit": null, "static_permittivity_tensor": null, "electronic_permittivity_tensor": null, "born_charges_e": null, "infrared_active_frequencies_cm-1": null, "permittivity_that_each_adds": null, "other_optical_frequencies_cm-1": null, "highest_polar_longitudinal_frequency_cm-1": null}, "structure": {"cell": {"a": 8.102, "b": 8.13, "c": 8.47, "alpha": 106.38, "beta": 105.25, "gamma": 105.46}, "sites": [["Ag", "1a", 0, 0, 0], ["Ba", "1h", 0.5, 0.5, 0.5], ["Ba", "2i", 0.1569, 0.7754, 0.6682], ["Ba", "2i", 0.2338, 0.3409, 0.8431], ["Ba", "2i", 0.3282, 0.8418, 0.2296], ["B", "2i", 0.1198, 0.4371, 0.1904], ["B", "2i", 0.1933, 0.1127, 0.4607], ["B", "2i", 0.4373, 0.1906, 0.1085], ["O", "2i", 0.0147, 0.7389, 0.9265], ["O", "2i", 0.0562, 0.5484, 0.2925], ["O", "2i", 0.0694, 0.9767, 0.3009], ["O", "2i", 0.1942, 0.2885, 0.5082], ["O", "2i", 0.258, 0.0793, 0.9816], ["O", "2i", 0.2933, 0.4922, 0.19], ["O", "2i", 0.3107, 0.0626, 0.5702], ["O", "2i", 0.4476, 0.7167, 0.9565], ["O", "2i", 0.4905, 0.1916, 0.275]], "relaxed_in": "r²SCAN", "starting_structure": "a guess, made by putting other elements into another crystal's structure, and relaxing or resizing it with learned potentials"}, "ground_state": {"method": "r²SCAN", "program": "dft", "energy_above_hull_meV_per_atom": 13, "magnetic_order": "ferromagnetic", "kind_of_order_is_decided_in_this_method": false}, "notes_on_the_results": {"notes": ["No permittivity is given. In r²SCAN the gap is under 0.3 eV, so the crystal was relaxed again in PBEsol+U, with a U of 5 eV on Ag. These results are for that crystal, and the structure that is given is the one from which it began. The new cell is 1.7% smaller. In PBEsol+U the crystal has no gap, so it screens a steady field completely.", "The remaining notes are on the crystal's structure and ground state.", "The crystal's relaxation began in space group R-3 with 32 atoms in the primitive cell, and didn't keep that symmetry.", "The magnetic order is undecided, since the lowest states are too close to rank with confidence.", "In r²SCAN, a gap as narrow as this crystal's is often half the real one, or less."]}, "run_times": {"this_property": ["PBEsol+U single point, 2 runs (32 atoms, spin-polarised): 10 s (3×3×3 k-mesh) and 56 s (210 k-points) on 16 vCPUs (AMD EPYC).", "PBEsol+U relaxation (32 atoms, 96 k-points, spin-polarised, 8 steps): 69 s on 16 vCPUs (AMD EPYC).", "PBEsol+U single point with band energies, 3 runs (32 atoms, 210 k-points, spin-polarised): from 77 s (bands at 44 k-points) to 2.6 min (bands at 258 k-points) on 16 vCPUs, summing to 5.3 min.", "Together these used 2.0 vCPU-hours."]}}